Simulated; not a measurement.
{"property": "segregation of a dopant, solute or vacancy to a planar fault", "host": "Nb", "host_structure": "bcc", "fault": "top of the slip by 1/2[1 -1 1] on (1 1 0)", "guest": "Ir on a site of Nb", "series": ["Guests on sites of Nb at the top of the slip by 1/2[1 -1 1] on (1 1 0) in bcc Nb"], "definition": "A segregation energy is that of the cell with the guest at a site, less that with it at the reference, 10.6 Å from the fault's middle. A negative one means that the fault binds the guest. The crystal has slipped by 0.50 of the vector, where its energy is highest, so a negative one lowers the barrier to slip.", "method": "r²SCAN, with plane waves and PAW, in a fixed periodic cell of 108 sites, in which the faults lie 21 Å apart and the guest 9.3 Å from its images. The learned potential PET-MAD, which knows no charge, relaxed 15 starts, with the guest or its neighbours pushed off each site. r²SCAN relaxed every atom, from each ideal site, keeping each start's symmetry, with each atomic plane's centre held sideways. The plane waves faded out smoothly about a cutoff of 570 eV, with Gaussian smearing of 0.2 eV, and energies are taken to zero width. It was relaxed on 4×3×1 k-points, and its energy is on 7×6×2 (generalised). The DFT code's search for lower electronic states ran on each final structure, on the coarser mesh, and included magnetic ones. PBEsol and RPBE repeated the main sites as single points on r²SCAN's structures, at 330 and 330 eV. The structures were scaled by 0.991 for PBEsol and 1.008 for RPBE, which brings the pure host to that functional's own volume. There is no spin–orbit coupling, and no vibration or temperature. Neighbours are listed out to 3.49 Å, or to 1.22 times the nearest one's distance if that is more.", "known_errors": "These segregation energies haven't been checked against measurements. Wider or longer cells, or denser k-meshes, moved the energies of ten substitutional solutes in nonmagnetic elemental metals by 0.005 eV (5%) on average, and at most by 0.02. Larger cells weren't tried in compounds. A search with three times the starts and no symmetry changed one of 13 cases drawn at random, none of them an interstitial, by over 0.01 eV. That was Ni in TiN, by 0.06, which can leave its site in several directions. A metal's expansion is an estimate, corrected by the finer mesh's stress and a guessed stiffness, and can differ by 0.05 Å from its relaxed structure's.", "segregation_energy_on_the_site_nearest_the_fault's_middle_eV": {"r2SCAN": 0.323, "PBEsol": 0.355, "RPBE": 0.292}, "agreement": "The methods agree on the sign. They span 0.063, or 19% of their mean size.", "lowest_site_near_the_fault": {"height_ang": -5.91, "segregation_energy_eV": {"r2SCAN": 0.026, "PBEsol": 0.031, "RPBE": 0.026}}, "sites": [{"height_ang": -1.25, "segregation_energy_eV": {"r2SCAN": 0.323, "PBEsol": 0.355, "RPBE": 0.292}, "r2SCAN": {"without_the_guest": {"neighbours_ang": "4 Nb at 2.861, 2 Nb at 2.868, 2 Nb at 2.882, 2 Nb at 3.304, 2 Nb at 3.310", "bader_charge_e": -0.02}, "neighbours_ang": "2 Nb at 2.706, 2 Nb at 2.728, 2 Nb at 2.870, 1 Nb at 2.878, 1 Nb at 2.887, 2 Nb at 3.224, 1 Nb at 3.301, 1 Nb at 3.308", "move_off_the_site_ang": 0.17, "bader_charge_e": -1.94, "segregation_on_the_coarser_mesh_eV": 0.306}}, {"height_ang": -3.6, "segregation_energy_eV": {"r2SCAN": 0.227, "PBEsol": 0.223, "RPBE": 0.202}, "r2SCAN": {"without_the_guest": {"neighbours_ang": "2 Nb at 2.846, 4 Nb at 2.861, 2 Nb at 2.868, 2 Nb at 3.291, 2 Nb at 3.304, 2 Nb at 3.310", "bader_charge_e": 0.02}, "neighbours_ang": "2 Nb at 2.801, 1 Nb at 2.817, 1 Nb at 2.823, 1 Nb at 2.833, 2 Nb at 2.839, 1 Nb at 2.846, 2 Nb at 3.268, 2 Nb at 3.295, 2 Nb at 3.304", "move_off_the_site_ang": 0.02, "bader_charge_e": -1.94, "segregation_on_the_coarser_mesh_eV": 0.219}}, {"height_ang": -5.91, "segregation_energy_eV": {"r2SCAN": 0.026, "PBEsol": 0.031, "RPBE": 0.026}, "r2SCAN": {"without_the_guest": {"neighbours_ang": "2 Nb at 2.846, 6 Nb at 2.862, 2 Nb at 3.291, 4 Nb at 3.305", "bader_charge_e": 0.01}, "neighbours_ang": "2 Nb at 2.813, 4 Nb at 2.820, 2 Nb at 2.829, 2 Nb at 3.282, 2 Nb at 3.291, 2 Nb at 3.300", "move_off_the_site_ang": 0.01, "bader_charge_e": -1.96, "segregation_on_the_coarser_mesh_eV": 0.024}}, {"height_ang": -8.25, "segregation_energy_eV": {"r2SCAN": 0.004}, "r2SCAN": {"without_the_guest": {"neighbours_ang": "8 Nb at 2.862, 6 Nb at 3.305", "bader_charge_e": 0.0}, "neighbours_ang": "2 Nb at 2.818, 5 Nb at 2.823, 1 Nb at 2.827, 4 Nb at 3.293, 2 Nb at 3.299", "move_off_the_site_ang": 0.0, "bader_charge_e": -1.97, "segregation_on_the_coarser_mesh_eV": 0.002}}, {"height_ang": -10.59, "role": "the reference", "stands_at_eV": 0.0, "r2SCAN": {"without_the_guest": {"neighbours_ang": "8 Nb at 2.861, 6 Nb at 3.304", "bader_charge_e": 0.0}, "neighbours_ang": "4 Nb at 2.819, 4 Nb at 2.826, 4 Nb at 3.292, 2 Nb at 3.299", "move_off_the_site_ang": 0.0, "bader_charge_e": -1.96}}], "change_in_the_fault's_energy_for_each_percent_of_those_sites_mJ_per_m2": {"about": "It's an estimate for dilute guests spread at random, with no segregation. One part sums the energies on the 6 atomic planes of Nb nearest the fault, and is uncertain by about 0.6, from the reference alone. The other is from the fault's own stress, as each per cent changes the lattice by −0.105%, taken as alike along all axes.", "r2SCAN": 21.9, "its_parts": {"from_the_sites": 23.9, "from_the_lattice": -2.0}}, "relaxation_volume_at_the_reference_from_the_cell's_pressure_r2SCAN_ang3": -5.7, "clean_fault_r2SCAN": {"energy_mJ_per_m2": 670, "expansion_along_the_normal_ang": 0.15, "volume_for_each_site_ang3": 18.16}, "perfect_crystal_r2SCAN": {"space_group": "Im-3m (229)", "unstrained_cell_to_which_the_indices_refer": {"a_ang": 3.304, "b_ang": 3.304, "c_ang": 3.304, "alpha": 90.0, "beta": 90.0, "gamma": 90.0}, "bulk_modulus_at_fixed_shape_and_sites_GPa": 174}, "structures_r2SCAN": {"about": "The atoms are those nearest the guest, in Å from it, with z along the fault's normal.", "cell_ang": [[7.629, -5.395, 0.0], [1.907, 10.79, 0.0], [-1.431, 0.0, 21.181]], "at_a_height_of_-1.25_ang": ["Ir 0.000 0.000 0.000", "Nb -0.904 2.543 0.179", "Nb 0.898 -2.547 0.181", "Nb 0.965 1.327 -2.179", "Nb -0.970 -1.331 -2.174", "Nb 2.867 0.002 0.119", "Nb -2.869 -0.018 0.120", "Nb -1.356 -0.020 2.539", "Nb 1.363 0.004 2.545", "Nb -1.924 1.351 -2.205", "Nb 1.926 -1.361 -2.200", "Nb 1.910 2.685 0.195", "Nb -1.919 -2.687 0.195", "Nb 0.456 2.760 2.694", "Nb -0.467 -2.785 2.696", "Nb 2.376 -2.730 2.626", "Nb -2.383 2.734 2.625", "Nb 0.000 -0.004 -4.513", "Nb -0.020 -4.028 -2.145", "Nb 0.007 4.027 -2.152", "Nb 3.832 1.343 -2.152", "Nb -3.844 -1.347 -2.148", "Nb -3.815 2.689 0.152", "Nb -4.239 -0.010 2.649", "Nb 3.324 2.693 2.691", "Nb -3.335 -2.686 2.689", "Nb -0.487 1.340 4.965", "Nb 0.476 -1.347 4.967"], "at_the_reference": ["Ir 0.000 0.000 0.000", "Nb 0.942 1.332 -2.298", "Nb -0.942 -1.332 2.298", "Nb 0.944 1.331 2.299", "Nb -0.944 -1.331 -2.299", "Nb -0.941 2.663 0.000", "Nb 0.941 -2.663 0.000", "Nb 2.826 0.000 0.000", "Nb -2.826 0.000 0.000", "Nb -1.904 1.347 2.322", "Nb 1.904 -1.347 -2.322", "Nb -1.906 1.346 -2.324", "Nb 1.906 -1.346 2.324", "Nb 1.905 2.693 0.000", "Nb -1.905 -2.693 0.000", "Nb 0.000 0.001 -4.661", "Nb 0.000 -0.001 4.661", "Nb -0.003 4.042 2.322", "Nb -0.002 4.042 -2.323", "Nb 0.002 -4.042 2.323", "Nb 0.003 -4.042 -2.322", "Nb 3.813 1.346 2.322", "Nb 3.814 1.346 -2.321", "Nb -3.814 -1.346 2.321", "Nb -3.813 -1.346 -2.322", "Nb 3.815 -2.697 0.000"]}, "run_times": ["r²SCAN relaxation of the perfect crystal, in the DFT code (1 atoms): 10 s on 8 vCPUs (AMD EPYC).", "r²SCAN single points of the perfect crystal, in the DFT code (9 atoms): 92 s on 8 vCPUs (AMD EPYC).", "r²SCAN relaxations and single points along a slip, in the DFT code (9 atoms): 544 s on 16 vCPUs (AMD EPYC).", "a search of a guest's sites and forms on the learned potential PET-MAD (108 atoms): 29 s on 16 vCPUs (Intel Xeon).", "r²SCAN runs of the wide cell without a guest, in the DFT code, 2 runs (108 atoms): 402 to 439 s each on 16 vCPUs (AMD EPYC).", "r²SCAN relaxation and single point of a guest at one site, in the DFT code (108 atoms): 1,526 s on 32 vCPUs (AMD EPYC).", "r²SCAN relaxation and single point of a guest at one site, in the DFT code, 4 runs (108 atoms): 1,992 to 2,916 s each on 16 vCPUs (AMD EPYC, AMD EPYC 9755, Intel Xeon).", "PBEsol search for the perfect crystal's volume, in the DFT code (1 atoms): 4 s on 8 vCPUs (AMD EPYC).", "PBEsol single points on r²SCAN's structures, in the DFT code, 4 runs (108 atoms): 520 to 650 s each on 16 vCPUs (AMD EPYC, AMD EPYC 9755, Intel Xeon 6975P-C).", "RPBE search for the perfect crystal's volume, in the DFT code (1 atoms): 4 s on 8 vCPUs (AMD EPYC).", "RPBE single points on r²SCAN's structures, in the DFT code, 4 runs (108 atoms): 625 to 1,030 s each on 16 vCPUs (AMD EPYC 9755, Intel Xeon, Intel Xeon 6975P-C)."]}